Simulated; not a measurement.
{"formula": "Fr2LiAsO4", "space_group": "Cmc2_1", "property": "effective masses", "method": {"name": "r²SCAN without spin–orbit coupling or phonons, as the bare bands' conductivity masses, averaged over each edge's carriers at 300 K", "program": "The DFT code and BoltzTraP2 26.3.1"}, "notes": ["A carrier's mass is the harmonic mean over directions.", "The distance to the next band is the least at one k-point, among the states within 0.1 eV of the edge.", "Spin–orbit coupling on its heavy atoms can change the masses markedly.", "Values are capped at 50 mₑ. A heavier mass is only rough, and the interpolation's noise can make it far too light.", "Coordinates of k are in the reciprocal axes of the conventional cell.", "The remaining notes are on the crystal's structure and ground state.", "Nearly all the compounds of Fr from which the hull is built are copies of like elements' compounds, so a missing competing phase is likelier than usual.", "The gap in r²SCAN is typically 20 to 30% too narrow, by our tests."], "caution": "Some of these results are doubtful; see the notes after them.", "values": {"electron_mass_mₑ": 0.36, "electron_masses_by_direction_mₑ": {"along b": 0.33, "along c": 0.37, "along a": 0.39}, "electron_density_of_states_mass_mₑ": 0.36, "effective_density_of_conduction_states_at_300_K_per_cm3": 5.3e+18, "conduction_bottom_at": "Γ", "distance_to_the_next_conduction_band_eV": 1.89, "hole_mass_mₑ": 6.1, "hole_masses_by_direction_mₑ": {"along a": 2.4, "along c": 17, "along b": "over 50"}, "hole_density_of_states_mass_mₑ": 9.5, "effective_density_of_valence_states_at_300_K_per_cm3": 7.3e+20, "valence_top_at": "zone-boundary point k = (0, 1, 0)", "distance_to_the_next_valence_band_eV": 0.0}, "structure": {"cell": {"a": 6.059, "b": 12.599, "c": 8.321}, "sites": [["Fr", "4a", 0, 0.071, 0], ["Fr", "4a", 0, 0.396, 0.1445], ["Li", "4a", 0, 0.2082, 0.4149], ["As", "4a", 0, 0.2975, 0.7008], ["O", "4a", 0, 0.1659, 0.6522], ["O", "4a", 0, 0.3591, 0.5188], ["O", "8b", 0.2297, 0.3303, 0.806]], "relaxed_in": "r²SCAN", "starting_structure": "a guess, made by putting other elements into another crystal's structure, with its cell estimated from like compounds, by learned potentials and a fit to DFT's volumes"}, "ground_state": {"method": "r²SCAN", "program": "dft", "energy_above_hull_meV_per_atom": 0, "magnetic_order": "none"}, "notes_on_the_results": {"notes": ["Holes, whose edge lies at the zone-boundary point k = (0, 1, 0): 2.38 mₑ along a, 16.6 along c and 63 along b, with a harmonic mean of 6.05. Their density-of-states mass, with all bands and valleys, is 9.50 mₑ. At the edge's own wavevector, the next band lies 0.09 eV lower. Among the states within 0.1 eV of the edge, that vertical distance falls to zero."], "on_the_method": {"known_error": "We have no test on bands as narrow as its holes', whose masses depend strongly on the functional, and whose real carriers often hop as small polarons, while in our tests the electrons' masses of 12 semiconductors were 8% off HSE06's."}}, "run_times": {"this_property": ["r²SCAN single point with band energies, 6 runs (16 atoms, 36 k-points): from 36 s (bands at 46 k-points) to 99 s (bands at 320 k-points) on 16 vCPUs (Intel Xeon), summing to 7.0 min.", "r²SCAN single point with band energies (16 atoms, 36 k-points, bands at 1 k-point): 41 s on 4 vCPUs (Intel Xeon).", "BoltzTraP2, band interpolation and Boltzmann transport (16 atoms, 7 bands, 347 irreducible k-points): 19 s on 4 vCPUs (AMD EPYC).", "Together these used 1.9 vCPU-hours."]}}